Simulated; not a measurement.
{"material": "Fd-3m LaPt₂(110) on F-43m AlP(110)", "family": "metals on semiconductors and insulators", "design": {"substrate": "AlP", "film": "LaPt2", "fit": 1}, "method": "One abrupt interface between two stoichiometric slabs in vacuum, at 0 K, with the film strained to the substrate. The bulk runs that line the slabs up are on that build too, but HSE06's edges are from an earlier one, and keep the places that they have there against the middle of r²SCAN+rVV10's gap. Indices are on the axes of each space group's standard setting. Each crystal was relaxed beforehand in r²SCAN+rVV10 in VASP. The learned potential PET-MAD ranked its faces and endings, and with D3 chose the arrangement, and but for magnetic metals and some other magnets set the film's thinning and inner displacements and each slab's far face, which DFT holds as they are. On earlier builds of our DFT code (PAW, 480 eV, dipole correction), r²SCAN+rVV10 first relaxed up to 6 Å on each side of the interface, and the same atoms of each slab alone, for up to three pairs of endings. The values are those of the pair with the highest work of separation less the cost of its two cuts, which is the potential's less what the bare slabs gain in DFT. Band edges are those of the unstrained bulk crystals in HSE06, plus any spin–orbit shift, lined up by the atoms' potentials in each slab's middle, and followed to the interface along any field there.", "check_against_measurements": {"summary": "The barriers were compared with published measurements on 249 pairs, whatever face was measured and with a pair's two barriers related by its measured gap, and were 0.45 eV off for electrons and 0.53 for holes (root mean square), with the largest misses on wide gaps. Their differences between two substrates under one metal beat predicting none, though for electrons only narrowly without the gaps of over 5 eV, but those between two metals on one substrate didn't: they were 0.44 eV off against 0.38, though 70% of those measured at 0.2 eV or more had the right sign. The works were compared with those of 62 pairs, mostly from liquid drops on ceramics or glass and then raised by 28% (the median by which the solid metals' calculated surface energies exceed their liquids' measured surface tensions), and were 0.76 J/m² too high on average, most of all on nitrides, SiC and diamond, and their differences were worse than predicting none (1.04 against 0.54 J/m²). The dipole is unchecked. Where two metals' barriers were calculated to differ by 0.65 eV or more, the measured difference was typically a third of that, so a ranking of metals is the calculation's, and may not hold in real contacts. The 25 electron barriers that were calculated at 0.6 eV or less, with 1.5 eV or more for holes, were 0.5 eV too low on average. About a fifth of the library was added after this comparison: most of its magnets, ordered alloys and semimetals, every crystal of over 24 atoms, and those with Pr, Nd or a noble gas. Eleven electron barriers with those metals, seven of them Cr's, were then 0.77 eV off, or 0.43 without Cr on BN, which was 2.2 eV too low. Three more were stopped unfinished.", "properties": {"electron barrier": {"bar": "missed, with an error in a change of substrate of 0.63 eV, against a bar of 0.40 and 1.31 for predicting no change", "least_change_taken_as_resolved": "0.65 eV"}, "hole barrier": {"bar": "missed, with an error in a change of substrate of 0.80 eV, against a bar of 0.40 and 1.71 for predicting no change", "least_change_taken_as_resolved": "0.8 eV"}}, "failed": {"a barrier's change between two metals on one substrate": "an error of 0.44 eV, against a bar of 0.40 and 0.38 for predicting no change", "work of separation": "an error in a change of 1.04 J/m², against a bar of 0.45 and 0.54 for predicting no change"}}, "known_limit": "Against measurements of liquid metals on crystals with a gap, this method's works of separation did worse than predicting no change. They are those of ideal, clean faces, and can be many times the measured ones, above all on diamond, SiC and nitrides. Our DFT code often warns that a k-mesh, which is shifted off Γ, lacks the crystal's symmetry. For 107 bulk crystals with that warning, the HSE06 gaps were within 0.1 eV of VASP's. Its effect on the slabs is untested.", "warnings": ["Nothing tests how far the two crystals would react in time, or whether this interface could be grown. Other faces, endings or oxygen contents can give very different values."], "caution": "Some of these results are doubtful; see the notes after them.", "substrate": {"formula": "AlP", "space_group": "F-43m", "lattice_lengths_A": [5.464, 5.464, 5.464], "face": "(110)", "cells_in_the_ending": 1, "outer_planes_before_relaxing": "AlP, AlP at 1.9 Å", "on_the_relaxed_bare_face": "each element's outermost atom lies at a depth of 0.0 Å for P and 0.6 Å for Al", "hse06_gap_eV": 2.27, "r2scan_rvv10_gap_without_spin_orbit_coupling_eV": 1.86, "spin_orbit_coupling_included": false, "bare_ionisation_energy_eV": 6.28, "bare_electron_affinity_eV": 4.02}, "film": {"formula": "LaPt2", "space_group": "Fd-3m", "lattice_lengths_A": [7.801, 7.801, 7.801], "face": "(110)", "cells_in_the_ending": 1, "outer_planes_before_relaxing": "Pt₂, La₂Pt₂ at 1.4 Å, Pt₂ at 2.8 Å", "on_the_relaxed_bare_face": "each element's outermost atom lies at a depth of 0.0 Å for La and 0.4 Å for Pt", "note": "The lattice lengths are the unstrained crystal's, and the bare levels the strained film's.", "bare_work_function_eV": 3.29}, "fit": "1 cell of LaPt₂(110) on 2 of AlP(110), with [1-10] along [001], in 42.2 Å² and 70 atoms; the film is strained by −0.9% and −0.9% in the plane and +1.2% along its normal", "values": {"electron_barrier_eV": 0.77, "hole_barrier_eV": 1.49, "work_of_separation_J_per_m2": 2.06, "shortest_distance_across_A": 2.33, "interface_dipole_eV": -1.5}, "standard_errors": {"work_of_separation_J_per_m2": 0.07, "electron_barrier_eV": 0.11, "hole_barrier_eV": 0.11, "interface_dipole_eV": 0.11, "shortest_distance_across_A": 0.05}, "definitions": {"electron_barrier_eV": "The substrate's conduction edge less the Fermi level.", "hole_barrier_eV": "The Fermi level less the substrate's valence edge.", "work_of_separation_J_per_m2": "The energy to part the interface into two relaxed slabs, with the film still strained.", "shortest_distance_across_A": "The shortest distance between an atom of the substrate and one of the film.", "interface_dipole_eV": "How far joining raises the film's levels against the substrate's, from where a common vacuum level puts them.", "standard_errors": "Rough allowances for tied endings, a field in a slab, charge in r²SCAN's bands or a semimetal's gap on the k-mesh. They aren't statistical, and leave out the method's own error."}, "search": ["the learned potential PET-MAD, with D3's dispersion, relaxed 30 placings of 3 pairs of endings, and has a work of separation of 2.21 J/m² for this one", "AlP ends, before relaxing and in one cell of its face, in AlP, AlP at 1.9 Å", "LaPt₂ ends, before relaxing and in one cell of its face, in Pt₂, La₂Pt₂ at 1.4 Å, Pt₂ at 2.8 Å"], "other_endings": ["in the same DFT with LaPt₂ ending in Pt, La₂Pt₂ at 1.4 Å, Pt₂ at 2.8 Å (the cut goes through a plane of Pt₂, and leaves it partly filled, with Pt), which ranks 0.12 J/m² behind: electron barrier 0.99 eV, hole barrier 1.28 eV, dipole −1.29 eV and work of separation 1.93 J/m², with a bare work function of 3.71 eV for LaPt₂ and Pt–Al nearest across (its joined cell's furthest atom, of La, moved 1.63 Å; less sure, for a rearranged joined cell)", "in the same DFT with LaPt₂ ending in La₂Pt₂, Pt₂ at 1.4 Å, La₂Pt₂ at 2.8 Å, which ranks 0.68 J/m² behind: electron barrier 0.40 eV, hole barrier 1.87 eV, dipole −1.75 eV and work of separation 1.44 J/m², with a bare work function of 2.67 eV for LaPt₂ and Pt–Al nearest across (its joined cell's furthest atom, of Al, moved 0.75 Å)", "another pair of endings ties with the first, in this ranking or in the potential's alone, so its values could have come first"], "bonding": "shortest distance across 2.33 Å (Pt–P, the film's atom first); contacts within 1.17 times their covalent radii and 0.7 Å of both atoms' shortest: Pt–P 4.7 per nm² at 2.33–2.42 Å, Pt–Al 7.1 per nm² at 2.45–2.73 Å, La–P 2.4 per nm² at 3.00 Å", "structure": {"cell_A": [[0.0, 5.464, 0.0], [-7.727, 0.0, 0.0], [0.0, 0.0, 44.8]], "symbols": "Al P Al P Al P Al P Al P Al P Al P Al P Al P Al P Al P Al P Al P Al P Al P Al P Al P Al P Al P Al P La La Pt Pt Pt Pt La La Pt Pt Pt Pt La La Pt Pt Pt Pt La La Pt Pt Pt Pt La La Pt Pt Pt Pt", "substrate_atoms": 40, "positions_from_the_learned_potential_A": [[-1.94, 2.33, 7.11], [-3.87, 1.22, 6.5], [-3.86, 0.0, 8.53], [-1.93, 4.1, 8.62], [-1.93, 2.72, 10.56], [-3.86, 1.34, 10.52], [-3.86, 0.0, 12.47], [-1.93, 4.1, 12.47], [-1.93, 2.73, 14.4], [-3.86, 1.37, 14.4], [-3.86, 0.0, 16.33], [-1.93, 4.1, 16.33], [-1.93, 2.73, 18.26], [-3.86, 1.37, 18.26], [-3.85, 0.02, 20.18], [-1.94, 4.1, 20.17], [-1.9, 2.69, 22.05], [-3.9, 1.4, 22.16], [-3.81, 5.1, 23.7], [-1.6, 4.14, 23.84], [-5.8, 2.33, 7.11], [-0.0, 1.22, 6.5], [-0.0, 0.0, 8.53], [-5.8, 4.1, 8.62], [-5.79, 2.72, 10.56], [-7.73, 1.34, 10.52], [0.0, 0.0, 12.47], [-5.8, 4.1, 12.47], [-5.8, 2.73, 14.4], [0.0, 1.37, 14.4], [0.0, 0.0, 16.33], [-5.8, 4.1, 16.33], [-5.8, 2.73, 18.26], [0.0, 1.37, 18.26], [-7.73, 5.46, 20.2], [-5.78, 4.12, 20.17], [-5.88, 2.75, 22.07], [-7.72, 1.32, 22.16], [-7.5, 0.35, 24.39], [-5.82, 3.93, 24.09], [-3.37, 2.46, 38.29], [-5.74, 5.19, 38.3], [-0.68, 1.09, 37.75], [-0.68, 3.82, 37.75], [-2.92, 5.19, 37.11], [-6.18, 2.45, 37.08], [-7.37, 5.18, 35.28], [-1.72, 2.45, 35.28], [-4.54, 3.81, 35.41], [-4.54, 1.08, 35.41], [-6.44, 2.45, 33.97], [-2.63, 5.18, 33.97], [-3.56, 2.45, 32.58], [-5.52, 5.18, 32.58], [-0.68, 1.09, 32.58], [-0.67, 3.82, 32.58], [-2.61, 5.18, 31.18], [-6.47, 2.45, 31.19], [-7.47, 5.18, 29.79], [-1.87, 2.48, 29.5], [-4.57, 3.85, 29.84], [-4.55, 1.09, 29.87], [-6.4, 2.39, 28.46], [-2.61, 5.29, 28.42], [-3.19, 2.35, 25.62], [-5.36, 5.11, 26.95], [-0.45, 0.96, 26.95], [-0.63, 3.71, 27.18], [-2.52, 5.13, 25.79], [-6.29, 2.34, 25.72]], "relaxed_positions_A": [[-1.94, 2.33, 7.11], [-3.87, 1.22, 6.5], [-3.86, 0.0, 8.53], [-1.93, 4.1, 8.62], [-1.93, 2.72, 10.56], [-3.86, 1.34, 10.52], [-3.86, 0.0, 12.47], [-1.93, 4.1, 12.47], [-1.93, 2.73, 14.4], [-3.86, 1.37, 14.4], [-3.86, 0.0, 16.33], [-1.93, 4.1, 16.33], [-1.93, 2.73, 18.26], [-3.86, 1.37, 18.26], [-3.86, 0.01, 20.2], [-1.93, 4.1, 20.17], [-1.88, 2.7, 22.07], [-3.88, 1.4, 22.16], [-3.8, 5.14, 23.76], [-1.62, 4.11, 23.9], [-5.8, 2.33, 7.11], [-0.0, 1.22, 6.5], [-0.0, 0.0, 8.53], [-5.8, 4.1, 8.62], [-5.79, 2.72, 10.56], [-7.73, 1.34, 10.52], [0.0, 0.0, 12.47], [-5.8, 4.1, 12.47], [-5.8, 2.73, 14.4], [0.0, 1.37, 14.4], [0.0, 0.0, 16.33], [-5.8, 4.1, 16.33], [-5.8, 2.73, 18.26], [0.0, 1.37, 18.26], [-7.72, 5.46, 20.21], [-5.78, 4.1, 20.19], [-5.87, 2.73, 22.11], [-7.72, 1.31, 22.17], [-7.56, 0.31, 24.39], [-5.83, 3.98, 24.1], [-3.36, 2.5, 38.32], [-5.72, 5.23, 38.32], [-0.67, 1.13, 37.77], [-0.67, 3.86, 37.77], [-2.91, 5.23, 37.13], [-6.17, 2.49, 37.11], [-7.35, 5.22, 35.31], [-1.71, 2.49, 35.31], [-4.52, 3.86, 35.44], [-4.53, 1.12, 35.44], [-6.43, 2.49, 33.99], [-2.62, 5.22, 33.99], [-3.55, 2.49, 32.61], [-5.5, 5.23, 32.61], [-0.66, 1.13, 32.61], [-0.66, 3.86, 32.61], [-2.59, 5.22, 31.21], [-6.45, 2.49, 31.21], [-7.45, 5.21, 29.84], [-1.82, 2.52, 29.56], [-4.56, 3.88, 29.85], [-4.54, 1.13, 29.91], [-6.4, 2.42, 28.48], [-2.59, 5.36, 28.48], [-3.27, 2.41, 25.72], [-5.41, 5.11, 27.01], [-0.43, 0.94, 26.98], [-0.66, 3.71, 27.23], [-2.55, 5.17, 25.86], [-6.35, 2.38, 25.71]], "largest_force_eV_per_A": 0.029}, "notes_on_the_results": {"warnings": ["The joined cell has rearranged, moving an atom of La in LaPt₂ by 1.3 Å, and another search could end elsewhere.", "Alone, the slab of LaPt₂ has rearranged, moving an atom of La by 1.7 Å, much as in the joined cell. Its bare levels are that slab's, and the work is measured against it."]}, "run_times": ["structure search with the learned potential PET-MAD and D3 (70 atoms): 141 s on 16 vCPUs (AMD EPYC).", "r²SCAN+rVV10 potentials and edges of a bulk crystal in our DFT code (2 atoms): 12 s on 16 vCPUs (AMD EPYC).", "HSE06 band edges of a bulk crystal in our DFT code (2 atoms): 4 s on 16 vCPUs (AMD EPYC).", "r²SCAN+rVV10 relaxation of a slab in our DFT code, 5 runs (30 to 70 atoms): 60 to 230 s each on 16 vCPUs (Intel Xeon).", "r²SCAN+rVV10 single point of a slab in our DFT code, 3 runs (30 to 70 atoms): 96 to 491 s each on 16 vCPUs (AMD EPYC, Intel Xeon).", "r²SCAN+rVV10 single point of a slab in our DFT code, 4 runs (30 to 70 atoms): 40 to 128 s each on 16 vCPUs (Intel Xeon).", "r²SCAN+rVV10 relaxation of a slab in our DFT code (30 atoms): 308 s on 16 vCPUs (Intel Xeon).", "r²SCAN+rVV10 relaxation of a slab in our DFT code (30 atoms): 169 s on 16 vCPUs (Intel Xeon).", "r²SCAN+rVV10 single point of a slab in our DFT code, 3 runs (70 atoms): 137 to 242 s each on 16 vCPUs (Intel Xeon).", "r²SCAN+rVV10 single point of a slab in our DFT code, 5 runs (30 to 40 atoms): 67 to 492 s each on 8 vCPUs (AMD EPYC, Intel Xeon).", "potentials and band edges of a bulk crystal in our DFT code, in r²SCAN+rVV10 (2 atoms): 4 s on 16 vCPUs (AMD EPYC).", "r²SCAN+rVV10 relaxation of a slab in our DFT code (30 atoms): 573 s on 8 vCPUs (Intel Xeon).", "HSE06 band edges of AlP, at listed points and over the zone, in our DFT code (2 atoms): 7 s on 16 vCPUs (Intel Xeon)."]}